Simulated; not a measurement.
{"series": "Adsorption of H2 on bixbyite Y₂O₃(111)", "what_changes": "how the surface is ended", "about": "These values are gathered from the members' own records, and the series may have further members that aren't given here. A pair of members is compared in the methods that have both. The methods disagree on it if two put it in opposite orders, each by more than any stated margin, and it's otherwise too close to tell if one is within that margin. Signs are counted likewise. A percentage is null where the mean size is within the margin. Agreement between methods doesn't show that they're right.", "quantities": [{"quantity": "adsorption energy, in eV", "methods_and_checks": ["Plane-wave PAW DFT, with one adsorbate in a periodic slab's cell. A learned potential proposed the poses, r²SCAN+rVV10 relaxed the best, and the other functionals took its lowest structure, which they relaxed again on metals and left as it was elsewhere, so another form may be lower in them. Each value is for the lowest structure found in which the adsorbate stays whole, counted from the clean slab and the free adsorbate, and is negative for binding. A member that reacted in every start, or in effect in its lowest structure, is missing. Reactions weren't searched for and no barrier was calculated, so a member with no remark on a lower product may be only metastable too. Members can also differ in their cell, as each one's coverage shows, and unlike surfaces in their slab's thickness and in how fully they're ended."], "members": [{"member": "bare bixbyite Y₂O₃(111)", "note": "0.5 per nm²; H partly bonded to the surface's Y at 2.60 Å", "r²SCAN+rVV10": -0.17, "rev-vdW-DF2": -0.14, "RPBE-D3": -0.15, "HSE06-D3": -0.19, "ωB97M-V": -0.18}, {"member": "fluorinated bixbyite Y₂O₃(111), with 3.1 bridging F per nm²", "note": "0.5 per nm²; H partly bonded to the surface's Y at 2.67 Å; its class is unchecked against measurements", "r²SCAN+rVV10": -0.16, "rev-vdW-DF2": -0.14, "RPBE-D3": -0.15, "HSE06-D3": -0.19, "ωB97M-V": -0.17}, {"member": "hydroxylated bixbyite Y₂O₃(111), with 3.1 bridging OH per nm²", "note": "0.5 per nm²; H partly bonded to the surface's Y at 2.66 Å; its class is unchecked against measurements", "r²SCAN+rVV10": -0.14, "rev-vdW-DF2": -0.1, "RPBE-D3": -0.12, "HSE06-D3": -0.15, "ωB97M-V": -0.14}], "agreement": {"margin": 0.05, "all methods": {"on_each_member's_sign": {"agree": 3, "disagree": 0}, "on_each_pair's_order": {"agree": 0, "disagree": 0, "too_close_to_tell": 3}}, "rev-vdW-DF2 against r²SCAN+rVV10": {"on_each_member's_sign": {"agree": 3, "disagree": 0}, "on_each_pair's_order": {"agree": 0, "disagree": 0, "too_close_to_tell": 3}, "mean_difference": 0.03, "mean_absolute_difference_as_percent_of_the_mean_size": 19.1, "mean_absolute_difference_in_changes_between_members_as_percent_of_their_mean_size": null}, "RPBE-D3 against r²SCAN+rVV10": {"on_each_member's_sign": {"agree": 3, "disagree": 0}, "on_each_pair's_order": {"agree": 0, "disagree": 0, "too_close_to_tell": 3}, "mean_difference": 0.0167, "mean_absolute_difference_as_percent_of_the_mean_size": 10.6, "mean_absolute_difference_in_changes_between_members_as_percent_of_their_mean_size": null}, "HSE06-D3 against r²SCAN+rVV10": {"on_each_member's_sign": {"agree": 3, "disagree": 0}, "on_each_pair's_order": {"agree": 0, "disagree": 0, "too_close_to_tell": 3}, "mean_difference": -0.02, "mean_absolute_difference_as_percent_of_the_mean_size": 12.8, "mean_absolute_difference_in_changes_between_members_as_percent_of_their_mean_size": null}, "ωB97M-V against r²SCAN+rVV10": {"on_each_member's_sign": {"agree": 3, "disagree": 0}, "on_each_pair's_order": {"agree": 0, "disagree": 0, "too_close_to_tell": 3}, "mean_difference": -0.00667, "mean_absolute_difference_as_percent_of_the_mean_size": 4.3, "mean_absolute_difference_in_changes_between_members_as_percent_of_their_mean_size": null}}}]}